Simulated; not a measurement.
{"series": "added HBr (3/2 for each (1×1) cell), on bare (001) faces of the class: oxide", "what_changes": "the material, and with it the slab's cell and thickness", "about": "These values are gathered from the members' own records, and the series may have further members that aren't given here. A pair of members is compared in the methods that have both. The methods disagree on it if two put it in opposite orders, each by more than any stated margin, and it's otherwise too close to tell if one is within that margin. Signs are counted likewise. A percentage is null where the mean size is within the margin. Agreement between methods doesn't show that they're right.", "quantities": [{"quantity": "the mean energy of HBr(g) → HBr(surface, split or whole), in eV", "methods_and_checks": [{"for": ["a rearranged form of bare monoclinic HfO₂(001), at 5.7 per nm²", "a rearranged form of bare monoclinic ZrO₂(001), at 5.6 per nm²"], "about": "r²SCAN+rVV10, on the lowest structures that a search on learned potentials and DFT's relaxations found. A mean or a change counts from the starting surface. RPBE, rev-vdW-DF2 and HSE06 are single points on the r²SCAN+rVV10 structures and lattice, and of those only rev-vdW-DF2 has dispersion. The cell keeps the untreated lattice, so a modified layer can be strained. Energies have no zero-point, thermal or spin–orbit terms, and none is a barrier. These values haven't been checked against measurements. The starting surface is a rearranged form, which a search with nothing added found below the surface as it was first made."}, {"for": ["bare monoclinic WO₃(001), at 2.8 per nm²"], "about": "r²SCAN+rVV10, on the lowest structures that a search on learned potentials and DFT's relaxations found. A mean or a change counts from the starting surface. RPBE, rev-vdW-DF2 and HSE06 are single points on the r²SCAN+rVV10 structures and lattice, and of those only rev-vdW-DF2 has dispersion. The cell keeps the untreated lattice, so a modified layer can be strained. Energies have no zero-point, thermal or spin–orbit terms, and none is a barrier. These values haven't been checked against measurements."}], "members": [{"member": "a rearranged form of bare monoclinic HfO₂(001), at 5.7 per nm²", "note": "Back bonds broken in the cell: 5. Added atoms that lie beneath a neighbour, other than H on N, O or a halogen: 0. Atoms other than H, N, O, S and halogens that lie over 1.2 Å from the starting places that they best match: 1 Hf (up to 5.8 Å; 1 lifted by over 1.5 Å, and at most 2.1). Still whole: 0 of the 6 HBr. New bonds among the surface's own atoms: 4 Hf–O. Formed, and still on the surface: 1 H₂O (1 bonded to an atom of the surface).", "r²SCAN+rVV10": -1.78, "RPBE": -0.91, "rev-vdW-DF2": -1.52, "HSE06": -1.46}, {"member": "a rearranged form of bare monoclinic ZrO₂(001), at 5.6 per nm²", "note": "Back bonds broken in the cell: 5. Added atoms that lie beneath a neighbour, other than H on N, O or a halogen: 0. Atoms other than H, N, O, S and halogens that lie over 1.2 Å from the starting places that they best match: 1 Zr (up to 5.9 Å; 1 lifted by over 1.5 Å, and at most 2.1). Still whole: 0 of the 6 HBr. New bonds among the surface's own atoms: 4 Zr–O. Formed, and still on the surface: 1 H₂O (1 bonded to an atom of the surface).", "r²SCAN+rVV10": -1.74, "RPBE": -0.87, "rev-vdW-DF2": -1.5, "HSE06": -1.41}, {"member": "bare monoclinic WO₃(001), at 2.8 per nm²", "note": "The added atoms lie on the surface, and break none of its back bonds. Still whole: 0 of the 3 HBr. Formed, and still on the surface: 1 H₂O (1 bonded to an atom of the surface).", "r²SCAN+rVV10": -0.99, "RPBE": 0.02, "rev-vdW-DF2": -0.81, "HSE06": -0.49}], "agreement": {"margin": 0.03, "all methods": {"on_each_member's_sign": {"agree": 2, "disagree": 0, "too_close_to_tell": 1}, "on_each_pair's_order": {"agree": 2, "disagree": 0, "too_close_to_tell": 1}}, "RPBE against r²SCAN+rVV10": {"on_each_member's_sign": {"agree": 2, "disagree": 0, "too_close_to_tell": 1}, "on_each_pair's_order": {"agree": 3, "disagree": 0}, "mean_difference": 0.917, "mean_absolute_difference_as_percent_of_the_mean_size": 61.0, "mean_absolute_difference_in_changes_between_members_as_percent_of_their_mean_size": 17.7}, "rev-vdW-DF2 against r²SCAN+rVV10": {"on_each_member's_sign": {"agree": 3, "disagree": 0}, "on_each_pair's_order": {"agree": 2, "disagree": 0, "too_close_to_tell": 1}, "mean_difference": 0.227, "mean_absolute_difference_as_percent_of_the_mean_size": 15.1, "mean_absolute_difference_in_changes_between_members_as_percent_of_their_mean_size": 10.1}, "HSE06 against r²SCAN+rVV10": {"on_each_member's_sign": {"agree": 3, "disagree": 0}, "on_each_pair's_order": {"agree": 3, "disagree": 0}, "mean_difference": 0.383, "mean_absolute_difference_as_percent_of_the_mean_size": 25.5, "mean_absolute_difference_in_changes_between_members_as_percent_of_their_mean_size": 22.8}}}, {"quantity": "the rise of the vacuum level over the slab's inside, in eV", "methods_and_checks": [{"for": ["a rearranged form of bare monoclinic HfO₂(001), at 5.7 per nm²", "a rearranged form of bare monoclinic ZrO₂(001), at 5.6 per nm²"], "about": "r²SCAN+rVV10, on the lowest structures that a search on learned potentials and DFT's relaxations found. A mean or a change counts from the starting surface. RPBE, rev-vdW-DF2 and HSE06 are single points on the r²SCAN+rVV10 structures and lattice, and of those only rev-vdW-DF2 has dispersion. The cell keeps the untreated lattice, so a modified layer can be strained. Energies have no zero-point, thermal or spin–orbit terms, and none is a barrier. These values haven't been checked against measurements. The starting surface is a rearranged form, which a search with nothing added found below the surface as it was first made. A rebuilt layer's shift of levels depends on the structure that its search ended in, which all the methods share. In 76 such layers a second search moved it by a mean 22% (0.24 eV) in r²SCAN+rVV10, and by up to 2 eV, with a change of sign. It moved 78 plain overlayers' shifts by a mean 4%, and seven of those by 0.05 to 0.5 eV."}, {"for": ["bare monoclinic WO₃(001), at 2.8 per nm²"], "about": "r²SCAN+rVV10, on the lowest structures that a search on learned potentials and DFT's relaxations found. A mean or a change counts from the starting surface. RPBE, rev-vdW-DF2 and HSE06 are single points on the r²SCAN+rVV10 structures and lattice, and of those only rev-vdW-DF2 has dispersion. The cell keeps the untreated lattice, so a modified layer can be strained. Energies have no zero-point, thermal or spin–orbit terms, and none is a barrier. These values haven't been checked against measurements."}], "members": [{"member": "a rearranged form of bare monoclinic HfO₂(001), at 5.7 per nm²", "r²SCAN+rVV10": 0.06, "RPBE": 0.12, "rev-vdW-DF2": 0.0, "HSE06": 0.03}, {"member": "a rearranged form of bare monoclinic ZrO₂(001), at 5.6 per nm²", "r²SCAN+rVV10": 0.19, "RPBE": 0.25, "rev-vdW-DF2": 0.11, "HSE06": 0.15}, {"member": "bare monoclinic WO₃(001), at 2.8 per nm²", "r²SCAN+rVV10": 0.08, "RPBE": 0.07, "rev-vdW-DF2": -0.01, "HSE06": 0.11}], "agreement": {"margin": 0.03, "all methods": {"on_each_member's_sign": {"agree": 1, "disagree": 0, "too_close_to_tell": 2}, "on_each_pair's_order": {"agree": 2, "disagree": 1}}, "RPBE against r²SCAN+rVV10": {"on_each_member's_sign": {"agree": 3, "disagree": 0}, "on_each_pair's_order": {"agree": 2, "disagree": 0, "too_close_to_tell": 1}, "mean_difference": 0.0367, "mean_absolute_difference_as_percent_of_the_mean_size": 39.4, "mean_absolute_difference_in_changes_between_members_as_percent_of_their_mean_size": 53.8}, "rev-vdW-DF2 against r²SCAN+rVV10": {"on_each_member's_sign": {"agree": 1, "disagree": 0, "too_close_to_tell": 2}, "on_each_pair's_order": {"agree": 2, "disagree": 0, "too_close_to_tell": 1}, "mean_difference": -0.0767, "mean_absolute_difference_as_percent_of_the_mean_size": 69.7, "mean_absolute_difference_in_changes_between_members_as_percent_of_their_mean_size": 23.1}, "HSE06 against r²SCAN+rVV10": {"on_each_member's_sign": {"agree": 2, "disagree": 0, "too_close_to_tell": 1}, "on_each_pair's_order": {"agree": 2, "disagree": 0, "too_close_to_tell": 1}, "mean_difference": -0.0133, "mean_absolute_difference_as_percent_of_the_mean_size": 30.3, "mean_absolute_difference_in_changes_between_members_as_percent_of_their_mean_size": 53.8}}}]}